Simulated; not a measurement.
{"formula": "TaO2", "space_group": "I4_1/a", "property": "phonon spectrum", "method": {"name": "harmonic phonons by finite displacements in r²SCAN", "program": "The DFT code for the forces and phonopy 4.13 for the interpolation, with our own scripts for the force constants and sums", "known_error": "In our tests of r²SCAN on insulators without moments, the highest optical frequency at Γ, without any longitudinal shift, was typically 1.3% from the measured one (91 crystals) and the entropy at 298 K 1.2% (62), with nine in ten within about 6 and 4%, but one soft polar mode was 30% too low."}, "notes": ["The force constants are from frozen waves at 4 distinct wavevectors, on a superlattice that is at least 11 Å across.", "The LO–TO splitting is from Born charges and ε∞ found by perturbation theory with r²SCAN.", "The sums over the modes are given whether or not the crystal survives to each temperature, and leave out anharmonicity and thermal expansion.", "An instability between the calculated wavevectors could be missed, as could a weak one to a uniform strain.", "The Debye temperature is that of a Debye spectrum with the same mean frequency, and can lie far from the usual one, which rests on the sound waves.", "The dispersion's lines are in the reciprocal axes of the conventional cell, and run from Γ up to the wave that doubles the primitive cell. A point with * is interpolated, which is least sure for the lowest branches, and can make a real mode imaginary. At ζ = 0 the longitudinal modes have their shift for that direction.", "Wavevectors q are in the reciprocal axes of the conventional cell. After ≡ comes the shortest equivalent one.", "The values leave out spin–orbit coupling."], "caution": "The crystal's structure or ground state is in some doubt; see the notes after the results.", "structure": {"origin_choice": 2, "cell": {"a": 9.696, "c": 5.95}, "sites": [["Ta", "16f", 0.0107, 0.0064, 0.2749], ["O", "16f", 0.102, 0.4019, 0.0077], ["O", "16f", 0.1099, 0.3844, 0.4852]], "relaxed_in": "r²SCAN", "starting_structure": "a guess, made by putting other elements into another crystal's structure, and relaxing or resizing it with learned potentials"}, "values": {"has_imaginary_modes": false, "highest_frequency_cm-1": 779, "optical_frequencies_at_gamma_cm-1": [56, 62, 86, 86, 105, 125, 128, 133, 133, 134, 156, 156, 156, 157, 202, 202, 204, 212, 225, 237, 237, 247, 247, 250, 266, 266, 273, 276, 277, 278, 280, 292, 292, 300, 323, 323, 337, 384, 384, 409, 436, 441, 442, 442, 445, 458, 458, 458, 468, 470, 471, 471, 474, 585, 588, 593, 593, 602, 603, 606, 606, 673, 731, 731, 732, 734, 754, 754, 778], "frequencies_at_zone_boundary_cm-1": {"q = (1/2, 1/2, 0)": [47, 47, 66, 66, 97, 97, 114, 114, 131, 131, 152, 152, 162, 162, 169, 169, 172, 172, 179, 179, 216, 216, 221, 221, 245, 245, 256, 256, 261, 261, 271, 271, 281, 281, 301, 301, 319, 319, 360, 360, 391, 391, 408, 408, 430, 430, 440, 440, 449, 449, 462, 462, 469, 469, 483, 483, 586, 586, 591, 591, 604, 604, 636, 636, 724, 724, 732, 732, 747, 747, 769, 769], "q = (1/2, 0, 1/2)": [80, 86, 91, 96, 97, 100, 118, 123, 132, 137, 145, 158, 161, 163, 184, 185, 189, 194, 195, 202, 203, 205, 210, 211, 214, 222, 226, 233, 234, 252, 260, 265, 273, 278, 309, 318, 322, 331, 362, 365, 375, 375, 377, 391, 410, 427, 429, 432, 450, 459, 466, 468, 476, 478, 480, 493, 575, 578, 598, 603, 608, 614, 620, 633, 701, 708, 730, 738, 742, 748, 762, 770], "q = (0, 0, 1) ≡ (1, 0, 0)": [85, 85, 85, 85, 112, 112, 113, 113, 144, 144, 149, 149, 168, 168, 169, 169, 173, 173, 175, 175, 191, 191, 209, 209, 237, 237, 244, 244, 252, 252, 256, 256, 294, 294, 297, 297, 359, 359, 370, 370, 393, 393, 395, 395, 406, 406, 431, 431, 436, 436, 455, 455, 479, 479, 481, 481, 586, 586, 588, 588, 616, 616, 633, 633, 726, 726, 730, 730, 758, 758, 762, 762]}, "dispersion_cm-1": {"(ζ, 0, 0)": {"ζ = 0": [0, 0, 0, 56, 62, 86, 86, 105, 125, 128, 133, 133, 134, 156, 156, 156, 157, 202, 204, 212, 225, 227, 237, 247, 247, 250, 264, 266, 266, 273, 276, 277, 278, 280, 292, 300, 323, 323, 326, 337, 384, 385, 409, 436, 441, 442, 442, 445, 458, 459, 459, 468, 470, 471, 471, 474, 585, 588, 593, 602, 603, 606, 606, 673, 675, 731, 732, 734, 754, 754, 755, 778], "ζ = 1/2*": [52, 59, 83, 86, 92, 93, 94, 100, 135, 140, 140, 143, 154, 155, 157, 158, 161, 189, 193, 198, 209, 215, 218, 232, 237, 249, 250, 255, 257, 261, 265, 277, 284, 287, 291, 295, 335, 341, 350, 356, 383, 387, 406, 423, 424, 432, 436, 438, 447, 451, 452, 457, 475, 477, 478, 482, 584, 588, 588, 594, 612, 612, 623, 641, 712, 729, 730, 731, 751, 756, 758, 775], "ζ = 1": [85, 85, 85, 85, 112, 112, 113, 113, 144, 144, 149, 149, 168, 168, 169, 169, 173, 173, 175, 175, 191, 191, 209, 209, 237, 237, 244, 244, 252, 252, 256, 256, 294, 294, 297, 297, 359, 359, 370, 370, 393, 393, 395, 395, 406, 406, 431, 431, 436, 436, 455, 455, 479, 479, 481, 481, 586, 586, 588, 588, 616, 616, 633, 633, 726, 726, 730, 730, 758, 758, 762, 762]}, "(ζ, ζ, 0)": {"ζ = 0": [0, 0, 0, 56, 62, 86, 86, 105, 125, 128, 133, 133, 134, 156, 156, 156, 157, 202, 204, 212, 225, 227, 237, 247, 247, 250, 264, 266, 266, 273, 276, 277, 278, 280, 292, 300, 323, 323, 326, 337, 384, 385, 409, 436, 441, 442, 442, 445, 458, 459, 459, 468, 470, 471, 471, 474, 585, 588, 593, 602, 603, 606, 606, 673, 675, 731, 732, 734, 754, 754, 755, 778], "ζ = 1/4*": [28, 38, 57, 71, 81, 89, 96, 103, 130, 130, 136, 143, 148, 155, 157, 157, 159, 194, 203, 204, 212, 220, 232, 238, 247, 251, 258, 260, 261, 264, 268, 276, 276, 284, 296, 304, 317, 325, 337, 358, 378, 390, 411, 428, 429, 436, 443, 444, 447, 458, 461, 461, 470, 470, 480, 481, 585, 587, 590, 597, 604, 605, 620, 650, 703, 730, 732, 733, 751, 752, 758, 778], "ζ = 1/2": [47, 47, 66, 66, 97, 97, 114, 114, 131, 131, 152, 152, 162, 162, 169, 169, 172, 172, 179, 179, 216, 216, 221, 221, 245, 245, 256, 256, 261, 261, 271, 271, 281, 281, 301, 301, 319, 319, 360, 360, 391, 391, 408, 408, 430, 430, 440, 440, 449, 449, 462, 462, 469, 469, 483, 483, 586, 586, 591, 591, 604, 604, 636, 636, 724, 724, 732, 732, 747, 747, 769, 769]}, "(0, 0, ζ)": {"ζ = 0": [0, 0, 0, 56, 62, 86, 86, 105, 125, 128, 133, 133, 134, 156, 156, 156, 157, 202, 202, 204, 212, 225, 237, 237, 247, 247, 250, 266, 266, 273, 276, 277, 278, 280, 292, 292, 302, 323, 323, 384, 384, 408, 409, 436, 441, 442, 442, 445, 458, 458, 468, 470, 471, 471, 474, 482, 585, 593, 593, 602, 603, 606, 606, 614, 673, 731, 731, 734, 745, 754, 754, 778], "ζ = 1/2*": [83, 83, 92, 93, 106, 112, 112, 122, 131, 137, 137, 141, 167, 175, 183, 183, 188, 192, 201, 203, 204, 204, 210, 213, 213, 221, 221, 226, 231, 251, 251, 282, 287, 297, 297, 323, 324, 330, 330, 368, 368, 368, 379, 400, 420, 423, 423, 452, 456, 456, 461, 461, 482, 482, 487, 490, 584, 590, 590, 593, 603, 611, 613, 613, 687, 731, 734, 734, 747, 747, 760, 770], "ζ = 1": [85, 85, 85, 85, 112, 112, 113, 113, 144, 144, 149, 149, 168, 168, 169, 169, 173, 173, 175, 175, 191, 191, 209, 209, 237, 237, 244, 244, 252, 252, 256, 256, 294, 294, 297, 297, 359, 359, 370, 370, 393, 393, 395, 395, 406, 406, 431, 431, 436, 436, 455, 455, 479, 479, 481, 481, 586, 586, 588, 588, 616, 616, 633, 633, 726, 726, 730, 730, 758, 758, 762, 762]}}, "density_of_states": {"bin_width_cm-1": 40, "percent_of_modes": [0, 3, 7, 9, 8, 9, 9, 5, 4, 6, 6, 10, 2, 0, 5, 6, 0, 2, 7, 2]}, "mean_frequency_cm-1": 359, "mean_frequency_by_element_cm-1": {"Ta": 176, "O": 450}, "debye_temperature_of_the_mean_frequency_K": 689, "widest_gap_cm-1": 82, "branch_groups": [{"branches": 56, "range_cm-1": [0, 493], "kinetic_energy_percent": {"O": 58, "Ta": 42}}, {"branches": 16, "range_cm-1": [575, 779], "kinetic_energy_percent": {"O": 98}}], "zero_point_energy_meV_per_atom": 66.8, "vibrational_free_energy_meV_per_atom": {"50 K": 67, "100 K": 65, "200 K": 56, "298 K": 40, "600 K": -47, "1000 K": -216}, "vibrational_entropy_J_per_K_mol_atoms": {"50 K": 1.2, "100 K": 4.7, "200 K": 12.6, "298 K": 19.5, "600 K": 34.4, "1000 K": 46.6}, "isochoric_heat_capacity_J_per_K_mol_atoms": {"50 K": 2.8, "100 K": 7.9, "200 K": 15.1, "298 K": 19.0, "600 K": 23.1, "1000 K": 24.2}, "isochoric_specific_heat_at_298_K_J_per_g_K": 0.268, "mean_on_site_force_constant_N_per_m": {"Ta": 434, "O": 222}, "rms_displacement_along_one_axis_at_298_K_Å": {"Ta": 0.054, "O": 0.076}, "rms_displacement_along_one_axis_at_0_K_Å": {"Ta": 0.026, "O": 0.054}, "rms_displacement_by_axis_at_298_K_Å": {"Ta": {"c": 0.053, "perpendicular to c": 0.055}, "O": {"c": 0.072, "perpendicular to c": 0.078}}}, "ground_state": {"method": "r²SCAN", "program": "dft", "energy_above_hull_meV_per_atom": 40, "magnetic_order": "none"}, "notes_on_the_results": {"notes": ["The optical frequencies at Γ are without the shift of the longitudinal modes, which takes none above the highest.", "The zone's boundary is listed only where a wave doubles the cell. The softest mode there has 91% of its kinetic energy on Ta, and moves the atoms mostly perpendicular to c. Ta moves furthest.", "The remaining notes are on the crystal's structure and ground state.", "In r²SCAN, a gap as narrow as this crystal's is often half the real one, or less."]}, "run_times": {"this_property": ["r²SCAN single point, 84 runs: from 12 s (24 atoms, 256 k-points) to 2.5 min (48 atoms, 128 k-points) on 16 vCPUs (AMD EPYC), summing to 2.1 h.", "r²SCAN DFPT permittivity and Born charges with their ground state (24 atoms, 160 k-points, further k-points of its own for the field's response): 60 s on 16 vCPUs (AMD EPYC).", "phonopy, phonon spectrum and thermal properties from given force constants (24 atoms): 36 s on 4 vCPUs (Intel Xeon).", "phonopy, phonon density of states from given force constants (24 atoms): 15 s on 4 vCPUs (Intel Xeon).", "phonopy, phonon dispersion from given force constants (24 atoms): 2 s on 4 vCPUs (Intel Xeon).", "Together these used 34 vCPU-hours."]}}